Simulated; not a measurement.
{"formula": "Ba2Ni3Ge2", "space_group": "Pmma", "property": "plasma frequency and Fermi velocity", "method": {"name": "r²SCAN", "program": "The DFT code and BoltzTraP2 26.3.1", "known_error": "In our tests on 28 metals, its plasma frequencies missed the measured ones by 13% in the median and were mostly too high, most of all in the magnets Fe and FeSn, at 1.7 and 2.6 times the measured."}, "notes": ["BoltzTraP2 interpolated the bands from 308 irreducible k-points. The sums over the Fermi surface are at 300 K, without spin–orbit coupling. The plasma frequency is Drude's, unscreened. All electrons are taken to have one mean free path λ, which isn't calculated. Correlations that make electrons heavier are left out."], "structure": {"cell": {"a": 9.355, "b": 4.096, "c": 7.791}, "sites": [["Ba", "2a", 0, 0, 0], ["Ba", "2f", 0.25, 0.5, 0.308], ["Ni", "2e", 0.25, 0, 0.658], ["Ni", "4j", 0.0776, 0.5, 0.6305], ["Ge", "2c", 0, 0, 0.5], ["Ge", "2f", 0.25, 0.5, 0.8425]], "relaxed_in": "r²SCAN", "starting_structure": "a guess, made by putting other elements into another crystal's structure, and relaxing or resizing it with learned potentials"}, "values": {"plasma_frequency_eV": 2.36, "rms_fermi_velocity_1e5_m_per_s": 2.87, "resistivity_times_mean_free_path_1e-16_ohm_m2": 27.9, "lowest_plasma_frequency_eV": 1.28, "highest_plasma_frequency_eV": 3.03, "resistivity_times_mean_free_path_along_best_axis_1e-16_ohm_m2": 17.7, "resistivity_times_mean_free_path_along_worst_axis_1e-16_ohm_m2": 78.8}, "ground_state": {"method": "r²SCAN", "program": "dft", "energy_above_hull_meV_per_atom": 93, "magnetic_order": "none"}, "notes_on_the_results": {"notes": ["The plasma frequency is 3.03 eV along b, 2.44 along a and 1.28 along c, with a root mean square of 2.36. On their own k-mesh, these sums have 0.55 states per eV and atom at the Fermi level.", "The resistivity times λ is 17.7 × 10⁻¹⁶ Ω m² along b, 26.1 along a and 78.8 along c, with a harmonic mean of 27.9."]}, "run_times": {"this_property": ["r²SCAN single point with band energies, 5 runs (14 atoms, 168 k-points): from 15 s (bands at 126 k-points) to 49 s (bands at 320 k-points) on 16 vCPUs, summing to 2.1 min.", "BoltzTraP2, band interpolation and Boltzmann transport, 3 runs (14 atoms, 8 bands): from 4 s (60 irreducible k-points) to 4 s (308 irreducible k-points) on 4 vCPUs (AMD EPYC), summing to 12 s.", "Together these used 35 vCPU-minutes."]}}